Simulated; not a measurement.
{"film": "amorphous In–Ga–Zn oxide (In:Ga:Zn = 1:3:2)", "defect": "an added N₂ molecule", "series": "N₂ molecules in amorphous In–Ga–Zn oxide (In:Ga:Zn = 1:3:2), from site to site", "method": "Plane-wave PAW DFT in our DFT code, at the one k-point (¼, ¼, ¼) and at the film's own fixed lattice. r²SCAN found the structures, with the middle of a smooth cutoff at 330 eV in the searches and then at 540 eV. HSE06, DD-PBE0 and HISS are single points at those structures, at 510 eV. DD-PBE0 has 1/ε∞ = 0.294 of exact exchange, by the film's calculated ε∞, and HISS is a double range-separated hybrid. An even number of electrons was relaxed without spin, and then tested for a lower magnetic state in r²SCAN, but not in the hybrids. \"HSE06, relaxed\" is no single point, but has each structure converged again in HSE06. At each charge DFT relaxed starting structures about the site. Where a first round of those gave a form of the wanted sort, with an even number of electrons, a learned potential proposed more. The lowest form of that sort was taken, which needn't be the lowest in the cell. Where hops were searched, it then settled, step by step, into any lower minimum that it reaches with its charge kept, either over less than 0.2 eV or, if that minimum is no hop away, by a way no higher than its lowest hop. The film wasn't annealed about it. Only whole, neutral N₂ was searched. The first starts lay within about 3.5 Å of the chosen O, and were followed wherever they relaxed to. No dispersion correction was added, which would lower a molecule's energy in the film. Its turning and rattling are treated as harmonic vibrations, which is crude in a wide void. A hop moves the defect by over 1.5 Å, or changes which anions are bonded to each other. It keeps its charge all the way, and in r²SCAN has a barrier back of at least 0.15 eV. Ways on which the charge leaves for a band weren't aimed at, and don't count. A hop may only cross the void that it's in, and leaving that can take several times as much, so the lowest doesn't show how mobile it is. It starts beside its cell's widest void, so the barriers to leaving that are probably higher than those between narrower places. A hop's barrier is r²SCAN's highest saddle over the start, with no zero-point energy or correction for images. Where it has several, those within 0.1 eV of that one were tested too, and some lower ones, as where its prefactor is large. Its rate adds the waiting time over any of them that lengthens the wait by a quarter or more in some method. An untested one may still be the slowest. A rate is along that one way, and counts no time in any minimum but the start. A hop's end may fall further. A single hop may be undone, so these aren't the activation energies of diffusion. Climbing-image nudged elastic bands (NEBs) ran towards the likeliest neighbouring minima. A saddle was sought at each hump, and any that converged was relaxed down both sides, until saddles, or NEBs with no hump, joined the two ends, or a few rounds had run. The lowest hops found are given, with each sort of end in turn. Rates are from harmonic transition-state theory with quantum modes and no thermal expansion, times Skodje and Truhlar's tunnelling factor for a parabolic barrier. A prefactor is one saddle's rate divided by exp(−barrier/kT), so it includes the zero-point energy, which the barrier leaves out. Every method's rate has r²SCAN's prefactor, in which any other mode within 15 cm⁻¹ of zero counts as 15. The modes are the whole cell's, at the lower cutoff. Structures and charges are r²SCAN's. A way that was still unjoined after a few rounds of NEBs was dropped, unless those put it under every joined hop, in which case more were run. In, Ga and Zn count as bonded to O, F or N within 2.65, 2.35 and 2.5 Å, and to Cl within 0.35 more. Two anions are bonded within 2.1 Å, or 2.3 with Cl. A metal's count of O leaves out an added O₂. Its bond to O is broken or made if it passes that length by 0.15 Å on both sides.", "film's_making": "The film is modelled by 8 cubic, periodic and stoichiometric cells of 168 atoms, with no surface and no hydrogen of their own. A learned potential cooled each from a melt, at 10 K/ps from 1,900 to 700 K, at no pressure. r²SCAN relaxed the cells to zero pressure, though a cube keeps a shear stress of about 1 GPa, and aged them: it put a vacancy (neutral, and +2) or a proton at each O, or a hydride beside each metal atom, relaxed, undid that and relaxed again, and kept any form that was over 0.04 eV lower with no O–O or metal–metal bond. A wider search can still find lower ones. A sputtered or ALD film isn't made so, and its structure may differ.", "known_errors": "At 14 sites of seven such defects in two compositions, r²SCAN's search was repeated with about twice the starts and paths. Two, of F and Cl in an O's place, found lower starts and hadn't ended. Of the others' 14 lowest barriers, eight stayed within 0.05 eV, and six fell, by 3 to 23%, so a lower hop is often missed. Converged again in cells four times as large, in r²SCAN at the lower cutoff, 13 barriers moved by 0.06 eV (root mean square; 4% of their mean), and one of them by about 20%. Another, which moves 26 atoms, didn't converge there. At the same structures, 94 r²SCAN barriers, none of them O₂'s, differed in VASP by 0.05 eV (root mean square; 4% of their mean), and the oxide ion's by 9%. Against the RPA at the same structures, 131 barriers of F, Cl, N₂ and the oxide ion differed by 8% in r²SCAN, 4% in HSE06, 5% in DD-PBE0 and 14% in HISS (root mean squares, over their mean of 1.3 eV). These defects' prefactors weren't tested, and nor was the harmonic approximation.", "lab_check": "We know of no measured barrier or rate that is surely this defect's, so these values are unchecked.", "cell": {"atoms": "In12 Ga36 Zn24 O96", "side_Å": 12.89, "film's_density_g/cm³": 5.48}, "site": "cell 5, site 132, an O that was chosen beside its cell's widest void", "charges": [{"charge": "0", "start": {"it_is": "an N₂ molecule", "bonds": ["N–N at 1.093 Å"], "its_anions": [{"atom": "N", "its_metals_(and_how_many_O_each_has)": "none", "Bader_charge_e": -0.04}, {"atom": "N", "its_metals_(and_how_many_O_each_has)": "none", "Bader_charge_e": -0.02}]}, "search": "12 relaxations at neighbouring places, 11 NEBs and 9 saddles, some of which may be the same", "hops": [{"hop": "N₂ moves to another place", "its_move_Å": 2.47, "saddles_on_the_way": 2, "film's_change": {"furthest_move": "N by 2.85 Å", "move_over_0.5_Å": "2 N"}, "saddle": {"its_unstable_mode_moves_most": "N", "bonds": ["N–N at 1.095 Å"], "its_anions": [{"atom": "N", "its_metals_(and_how_many_O_each_has)": "Zn at 2.45 Å (4 O)", "Bader_charge_e": -0.06}, {"atom": "N", "its_metals_(and_how_many_O_each_has)": "none", "Bader_charge_e": -0.03}], "atoms_within_3.5_Å_of_the_moving_N_xyz": "N 0.00 0.00 0.00; N -0.77 -0.23 -0.74; O 1.06 2.10 -0.91; O 0.72 -1.54 1.86; Ga 0.63 0.11 2.61; O 1.44 1.66 1.90; Ga 0.61 1.36 -2.64; Zn -0.40 -2.88 0.93; O -1.25 -2.73 -0.80; O -1.21 2.19 -2.02; Zn -2.79 1.06 -1.20; O -3.06 0.92 0.66; Ga 2.49 2.10 0.32; Ga -0.36 3.26 -0.76; O -1.05 0.75 3.15; Zn -2.09 1.95 1.88; O 2.16 0.31 -2.66", "imaginary_wavenumber_cm⁻¹": 147}, "end": {"it_is": "an N₂ molecule", "bonds": ["N–N at 1.094 Å"], "its_anions": [{"atom": "N", "its_metals_(and_how_many_O_each_has)": "none", "Bader_charge_e": -0.01}, {"atom": "N", "its_metals_(and_how_many_O_each_has)": "none", "Bader_charge_e": -0.07}]}, "end_over_the_start_eV": {"r²SCAN": 0.31, "HSE06": 0.33, "DD-PBE0": 0.33, "HISS": 0.34, "HSE06, relaxed": 0.33}, "barrier_eV": {"r²SCAN": 0.49, "HSE06": 0.52, "DD-PBE0": 0.52, "HISS": 0.55}, "barrier's_range_across_methods": {"eV": 0.06, "percent_of_their_mean": 11}, "zero-point_change_eV": 0.0, "rates": {"100 °C": {"prefactor_THz": 2.6, "log10_of_the_rate_per_second": {"r²SCAN": 5.8, "HSE06": 5.4, "DD-PBE0": 5.3, "HISS": 5.0}, "range_in_decades": 0.8}, "250 °C": {"prefactor_THz": 2.6, "log10_of_the_rate_per_second": {"r²SCAN": 7.7, "HSE06": 7.4, "DD-PBE0": 7.4, "HISS": 7.1}, "range_in_decades": 0.6}, "400 °C": {"prefactor_THz": 2.6, "log10_of_the_rate_per_second": {"r²SCAN": 8.7, "HSE06": 8.6, "DD-PBE0": 8.5, "HISS": 8.3}, "range_in_decades": 0.4}}, "notes": ["At the saddle, a run in relaxed HSE06 failed."]}], "barriers_of_the_other_hops_that_were_found,_in_r²SCAN_at_the_lower_cutoff_eV": [3.08, 3.13, 3.39]}], "note_on_the_runs": "A run of rough relaxations has up to four, with the time of all and the steps of the longest.", "run_times": ["rough r²SCAN relaxations of a search, in our DFT code, 3 runs (170 atoms): 899 to 2,804 s each on 4 vCPUs (Intel Xeon).", "rough r²SCAN bands, with their saddles and descents, in our DFT code, 11 runs (170 atoms): 589 to 3,783 s each on 4 vCPUs (AMD EPYC, AMD EPYC 9755, Intel Xeon).", "r²SCAN saddle search and single point, in our DFT code (170 atoms): 396 s on 8 vCPUs (AMD EPYC 9755).", "single points in HSE06, DD-PBE0, HISS, with the search for lower states, in our DFT code, 2 runs (170 atoms): 44 to 50 s each on one H100.", "r²SCAN relaxation and single point, in our DFT code (170 atoms): 290 s on 8 vCPUs (AMD EPYC 9755).", "HSE06 relaxation and single point, in our DFT code (170 atoms): 36 s on one H100.", "the whole cell's rough r²SCAN force constants, by finite differences, in our DFT code, 2 runs (170 atoms): 229 to 248 s each on one H100."]}